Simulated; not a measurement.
{"formula": "Cs5S3", "space_group": "I4/m", "property": "orbital make-up of the electronic states", "method": {"name": "r²SCAN+rVV10, with Löwdin's projections of the states", "program": "our DFT code", "known_error": "In our tests on 61 crystals, our DFT code and VASP agreed within 0.05 eV on a centre and 1 point on a share nine times in ten, but another choice of orbitals often changes a share by 10 to 60% of itself, and typically moves a centre by 0.1 eV, or by 0.3 for an early metal's d and 0.7 for a metal's p."}, "notes": ["Our DFT code projects the states on free atoms' orbitals, made orthogonal by Löwdin's method, and our own script averages over energy, so counts and shares are approximate.", "A shell's centre is the mean energy of the middle 80% of its filled states, over all its element's atoms, and its marks are the means around their 10% and 90% points. Its count includes its share of the bonds, so a formally empty shell has one too.", "Energies are from the valence-band top, and states are counted down to −17 eV. A shell may have gaps between its marks, so its centre is a mean and needn't be a level. Weight in a distant band can pull a mark far out, and the centre too.", "The shares of the highest filled and the lowest empty state are means over any states that are degenerate with them. Those within 0.3 eV can differ, since a flatter band nearby can outweigh that state.", "The empty d shell of Cs isn't projected on, so the other atoms' shares take in part of that weight.", "These states are calculated without spin–orbit coupling, which would split Cs 5p.", "The remaining notes are on the crystal's structure and ground state.", "The gap in r²SCAN+rVV10 is typically 20 to 30% too narrow, by our tests."], "caution": "Some of these results are doubtful; see the notes after them.", "values": {"filled_shells": {"Cs 5p": {"electrons_per_atom": 5.9, "centre_eV": -8.62, "lower_mark_eV": -9.5, "upper_mark_eV": -8.1}, "S 3p": {"electrons_per_atom": 5.2, "centre_eV": -0.81, "lower_mark_eV": -3.8, "upper_mark_eV": -0.1}}, "shares_within_0.3_eV_of_the_valence_band_top_percent": {"S 3p": 92, "the rest": 8}, "shares_within_0.3_eV_of_the_conduction_band_bottom_percent": {"S 3p": 57, "the rest": 43}, "shares_of_the_highest_filled_state_percent": {"S 3p": 93, "the rest": 7}, "shares_of_the_lowest_empty_state_percent": {"S 3p": 57, "the rest": 43}}, "structure": {"cell": {"a": 13.397, "c": 6.61}, "sites": [["Cs", "4d", 0, 0.5, 0.25], ["Cs", "8h", 0.0843, 0.2069, 0], ["Cs", "8h", 0.2713, 0.4088, 0], ["S", "4e", 0, 0, 0.3391], ["S", "8h", 0.1537, 0.6588, 0]], "relaxed_in": "r²SCAN+rVV10", "starting_structure": "a guess, made by putting other elements into another crystal's structure, and relaxing or resizing it with learned potentials"}, "ground_state": {"method": "r²SCAN+rVV10", "program": "our DFT code", "energy_above_hull_meV_per_atom": 12, "magnetic_order": "none"}, "notes_on_the_results": {"notes": ["The highest energy at which Cs 5p holds most of the states is −6.87 eV, and the next band begins 2.40 eV above that.", "The rest of the states lies in shells that aren't named, such as most elements' outer s, or in no orbital, as between the atoms. At the conduction-band bottom it is so large that the named shells are a poor description. Most metals' empty p shells aren't projected on, so their neighbours' counts and shares take in part of that weight."]}, "run_times": {"this_property": ["Our DFT code, r²SCAN+rVV10 single point with density of states (16 atoms, 5×5×5 k-mesh, 10×10×10 k-mesh for the density of states): 98 s on 16 vCPUs (Intel Xeon)."]}}